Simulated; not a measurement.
{"series": "Pairs of an interstitial H with a defect on a site of O in θ-Al2O3, at the charge +2", "what_changes": "the partner", "about": "These values are gathered from the members' own records, and the series may have further members that aren't given here. A pair of members is compared in the methods that have both. The methods disagree on it if two put it in opposite orders, each by more than any stated margin, and it's otherwise too close to tell if one is within that margin. Signs are counted likewise. A percentage is null where the mean size is within the margin. Agreement between methods doesn't show that they're right.", "quantities": [{"quantity": "the relaxation volume with the Fermi level tied to the conduction band's edge, in Å³", "methods_and_checks": ["Plane-wave PAW DFT, from supercells' stresses, with each method on its own lattice. Against measurements, and as a share of their mean size, HSE06 missed the volumes of 12 dopants in Si, Ge, GaAs and diamond by 20% on average, the pressure shifts of 16 levels in Si, Ge, GaAs and InP by 19%, and the traceless dipoles of 6 defects in Si and diamond by 26%, with every clear sign right. Most of those levels' shifts are largely the band's own. No other host was checked, and so no oxide or nitride."], "members": [{"member": "F on a site of O", "note": "In the search this pair lay above its separated parts at every Fermi level, so it isn't bound, and would last only while they can't move.", "HSE06": 19.2, "DD-r²SCAN": 18.9, "r²SCAN": 18.8}, {"member": "N on a site of O", "note": "In the search this pair lay above its separated parts at every Fermi level, so it isn't bound, and would last only while they can't move.", "HSE06": 21.3, "DD-r²SCAN": 21.1, "r²SCAN": 21.1}], "agreement": {"margin": 0.7, "all methods": {"on_each_member's_sign": {"agree": 2, "disagree": 0}, "on_each_pair's_order": {"agree": 1, "disagree": 0}}, "DD-r²SCAN against HSE06": {"on_each_member's_sign": {"agree": 2, "disagree": 0}, "on_each_pair's_order": {"agree": 1, "disagree": 0}, "mean_difference": -0.25, "mean_absolute_difference_as_percent_of_the_mean_size": 1.2, "mean_absolute_difference_in_changes_between_members_as_percent_of_their_mean_size": 4.8}, "r²SCAN against HSE06": {"on_each_member's_sign": {"agree": 2, "disagree": 0}, "on_each_pair's_order": {"agree": 1, "disagree": 0}, "mean_difference": -0.3, "mean_absolute_difference_as_percent_of_the_mean_size": 1.5, "mean_absolute_difference_in_changes_between_members_as_percent_of_their_mean_size": 9.5}}}]}